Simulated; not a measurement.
{"formula": "Ti2S3", "space_group": "P-31c", "property": "orbital make-up of the electronic states", "method": {"name": "r²SCAN, with Löwdin's projections of the states", "program": "our DFT code", "known_error": "In our tests on 61 crystals, our DFT code and VASP agreed within 0.05 eV on a centre and 1 point on a share nine times in ten, but another choice of orbitals often changes a share by 10 to 60% of itself, and typically moves a centre by 0.1 eV, or by 0.3 for an early metal's d and 0.7 for a metal's p."}, "notes": ["Our DFT code projects the states on free atoms' orbitals, made orthogonal by Löwdin's method, and our own script averages over energy, so counts and shares are approximate.", "A shell's centre is the mean energy of the middle 80% of its filled states, over all its element's atoms, and its marks are the means around their 10% and 90% points. Its count includes its share of the bonds, so a formally empty shell has one too.", "Energies are from the Fermi level, and states are counted down to −17 eV. A shell may have gaps between its marks, so its centre is a mean and needn't be a level. Weight in a distant band can pull a mark far out, and the centre too.", "Densities of states are of both spins, and are converged to about 5%, except beside narrow peaks and in dips. Those at the Fermi level are averaged over about 0.1 eV, so beside a steep edge they take in its tail.", "The rest of the states lies in shells that aren't named, such as most elements' outer s, or in no orbital, as between the atoms. Most metals' empty p shells aren't projected on, so their neighbours' counts and shares take in part of that weight.", "The remaining notes are on the crystal's structure and ground state.", "The crystal lies 18 meV per atom above another structure of this formula, one built by analogy with a form of Hf₂Se₃, in space group Cc."], "structure": {"cell": {"a": 5.947, "c": 11.547}, "sites": [["Ti", "2b", 0, 0, 0], ["Ti", "2c", "1/3", "2/3", 0.25], ["Ti", "4f", "1/3", "2/3", 0.4993], ["S", "12i", 0.0005, 0.3314, 0.1255]], "relaxed_in": "r²SCAN", "starting_structure": "a guess, made by putting other elements into another crystal's structure, and relaxing or resizing it with learned potentials"}, "values": {"filled_shells": {"Ti 3d": {"electrons_per_atom": 2.8, "centre_eV": -3.18, "lower_mark_eV": null, "upper_mark_eV": -0.2}, "S 3p": {"electrons_per_atom": 4.6, "centre_eV": -4.22, "lower_mark_eV": -6.0, "upper_mark_eV": -2.5}}, "states_at_the_fermi_level_per_eV_per_atom": 0.6, "mean_states_per_eV_per_atom_in_ranges_from_the_fermi_level": {"−1.5 to 0 eV": 0.27, "−0.3 to 0 eV": 0.54, "0 to 0.3 eV": 0.64, "0 to 1.5 eV": 1.0}, "shares_at_the_fermi_level_percent": {"Ti 3d": 86, "S 3p": 9, "the rest": 5}, "states_at_the_fermi_level_per_eV_per_atom_of_its_element": {"Ti 3d": 1.29, "S 3p": 0.092}}, "ground_state": {"method": "r²SCAN", "program": "our DFT code", "energy_above_hull_meV_per_atom": 18, "magnetic_order": "none"}, "notes_on_the_results": {"notes": ["Part of Ti 3d lies far down, among the s bands, which pull its lower mark down to −8.1 eV, so that isn't given as a value.", "Within 1.5 eV of the Fermi level the density of states, per eV and atom and averaged over about 0.1 eV, is highest (1.29) at +0.95 eV. Unaveraged, it is under 0.002, as in a gap or a very light band, from about −1.27 to −1.07 eV."]}, "run_times": {"this_property": ["Our DFT code, r²SCAN single point with density of states (20 atoms, 147 k-points, 1,014-point k-mesh for the density of states): 32 s on 16 vCPUs (AMD EPYC)."]}}